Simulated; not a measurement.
{"property": "local vibrational modes of a defect", "host": "α-quartz SiO₂", "formula": "SiO2", "defect": "C on a site of Si paired with an interstitial Na", "symbol": "C_Si–Na_i", "charge": "+1", "space_group_of_the_host": "P3_221", "series": ["Local modes of C on a site of Si paired with another defect, in α-quartz SiO₂", "Local modes of C_Si–Na_i in α-quartz SiO₂, by charge", "Local modes of C_Si–Na_i(+1) across hosts"], "method": "Every value is calculated by DFT, and not measured, in the plane-wave PAW program VASP 6.6.1, and is in the meta-GGA r²SCAN unless it's under another method's name. The cell has 72 sites, on the lattice of r²SCAN in our DFT code, with one mean-value k-point, a cutoff of 500 eV and the PAW files C_GW_new, Na_pv, O_GW_new and Si. Its charge has a uniform background, and its forces no correction for that. Each run began with a rough one in PBEsol, from neutral atoms, whose mismatch in charge can set off a BRMIX warning there. The form and spin that it starts from were the lowest at this charge in HSE06, in a search of many sites, shapes and spins in our DFT code, on an earlier build, in which this charge is stable for some Fermi levels. That leaves out states whose carrier spreads into the host's bands. Such a search misses a lower form in about 4% of cases. r²SCAN relaxed that start, and moved the light atom (C#1) by ±0.02 Å along three axes. The other force constants began as the perfect supercell's in r²SCAN, with guessed springs for new bonds. Those that a local mode needs were then calculated, by further moves along it, until at least 95% of it lay along calculated moves. That analysis is by our own code. To compare methods, the screened hybrid HSE06 and the GGAs PBEsol and RPBE were each set to relax the defect in that cell, and to move it there along the highest of those modes, up to three (only the highest of a degenerate set), allowing for a small change in their shape. All keep that one lattice. Each method's own would change its values. There is no dispersion term, spin–orbit coupling, temperature or zero-point expansion of the lattice.", "lab_check": "For modes of heavier atoms, r²SCAN passed a check against 45 measured lines in semiconductors, with none in an oxide. It found no mode for one. Its harmonic values of the rest were 2.0% off on average and 9% at worst, and its changes between defects in one host were 8% off, with the right sign in 269 of the 270 that were over 3%. HSE06 was about 2% off, and PBEsol and RPBE 3 to 4% too low. Over both H and heavier atoms, 45 isotope shifts were 4.6% off. Most of the measured lines were read in abstracts, reviews and tables, and no mode in a gap of the host's bands was among them.", "known_error": "In 95 defects in oxides, nitrides and other crystals with wide gaps, a cell of about twice this size changed local modes by 0.5% on average and 2.6% at most, but for one that relaxed otherwise. A 2×2×2 k-mesh changed those of about 120 defects by 0.2% on average and 3% at most. Harder PAW files at 950 eV changed 115 defects' modes by 0.5% on average and 7% at most. Moving every atom changed three defects' by at most 0.2%. A mode near a band's edge can count as local in one cell and not in another, and one can be missed if it's weakly localised, above all in a gap, or if it lies mostly on a displaced neighbour. Under 1,000 cm⁻¹ HSE06's values, which come from its forces, are now and then rough. ", "definitions": "A local mode here lies outside the perfect crystal's phonon bands (over 1% above their top, or in a gap and 2.5% clear of them), and has at least 30% of its kinetic energy on the light atoms and their neighbours. The defect's other atoms may have modes of their own, which are given apart, and only where they were calculated and lie over 2% above the bands. The point group is that of the atoms within about 3 Å of the defect, to 0.05 Å. Modes that it makes degenerate are given as one, at their mean, since the cell's shape and its k-points can split them, and can lower the point group too. Wavenumbers are harmonic unless they're called anharmonic, and are for each element's commonest isotope. Whether a mode shows in infrared absorption or Raman scattering isn't calculated. A light atom's force constants and own wavenumbers are with every other atom held, along its three principal axes, and aren't lines of a spectrum. Its quartiles are those of the wavenumbers among which its kinetic energy along that axis is shared once all atoms move. Inside the host's bands these are rough, since they rest mostly on the perfect crystal's force constants, and are no sharp lines. A small v is a vacancy.", "notes": ["HSE06 has no value for a mode that may mix strongly with others in that method, or that it found unstable."], "structure_in_r²SCAN": {"shape": "One Na lies between the sites, with 6 O at 2.18 to 2.41 Å, 1 C at 2.72 Å and 1 Si at 2.83 Å. One C lies on a 4-fold site of Si, with 4 O at 1.36 to 1.42 Å. Those two atoms are 2.72 Å apart.", "point_group": "C1", "atoms_Å": {"C#1": "0.000 0.000 0.000", "O#2": "0.824 0.387 -1.012", "O#3": "0.717 -0.525 1.046", "O#4": "-0.959 -0.924 -0.471", "O#5": "-0.763 1.105 0.461", "Na#6": "-2.614 -0.014 0.749", "O#7": "-2.283 1.532 2.551", "Si#8": "1.198 1.860 -1.653", "Si#9": "1.087 -1.986 1.707"}, "largest_force_left_eV/Å": 0.005}, "electrons_in_r²SCAN": {"net_spin_μB": 0, "least_gap_within_one_spin_at_the_k_point_eV": 6.97, "energies_of_other_net_spins_above_it_unrelaxed_eV": {"2 μB": 7.0}}, "top_of_the_host's_phonon_bands_in_r²SCAN": "1226 cm⁻¹, from the force constants of a perfect cell of 144 sites. Those lack the long-range field of the longest longitudinal optical waves, which may lie higher, or in a gap. Without that field a gap among the optical bands can also close, and a mode in it then isn't listed.", "local_modes": [{"r²SCAN_wavenumber_cm⁻¹": 1022, "degeneracy": 1, "lies": "in the gap between the host's phonon bands, from 861 to 1062 cm⁻¹", "shares_of_its_kinetic_energy": {"O#7": 0.3, "C#1": 0.18, "O#5": 0.09, "O#3": 0.03}, "moves_for_a_longest_of_1": {"C#1": "0.73 -0.51 0.02", "O#2": "-0.07 0.08 0.03", "O#3": "-0.17 0.20 -0.15", "O#4": "-0.17 -0.11 -0.08", "O#5": "-0.24 0.38 0.29", "O#7": "0.80 0.07 -0.59", "Si#9": "0.04 -0.03 -0.03"}, "changes_of_bonds_with_those_moves": {"C#1–O#2": -0.33, "C#1–O#3": -0.87, "C#1–O#4": 0.39, "C#1–O#5": 1.31}, "isotopes_in_r²SCAN": [{"change": "¹³C in place of ¹²C at C#1", "wavenumber_cm⁻¹": 1016, "shift_cm⁻¹": -5.4}, {"change": "¹⁸O in place of ¹⁶O at O#7", "wavenumber_cm⁻¹": 1009, "shift_cm⁻¹": -12.2}], "by_method_cm⁻¹": {"r²SCAN": 1022, "HSE06": 1054, "PBEsol": 1004, "RPBE": 977}, "methods'_range_as_%_of_their_mean": 7.6}, {"r²SCAN_wavenumber_cm⁻¹": 989, "degeneracy": 1, "lies": "in the gap between the host's phonon bands, from 861 to 1062 cm⁻¹", "shares_of_its_kinetic_energy": {"C#1": 0.41, "O#7": 0.14, "O#4": 0.13, "O#3": 0.03, "O#5": 0.03}, "moves_for_a_longest_of_1": {"C#1": "0.90 0.23 0.38", "O#2": "-0.12 -0.07 0.01", "O#3": "-0.16 0.04 -0.18", "O#4": "-0.26 -0.33 -0.24", "O#5": "-0.15 0.15 0.07", "O#7": "-0.42 -0.05 0.29"}, "changes_of_bonds_with_those_moves": {"C#1–O#2": -0.43, "C#1–O#3": -0.9, "C#1–O#4": 1.36, "C#1–O#5": 0.4}, "direction_of_C#1's_move": "68° from the c axis", "isotopes_in_r²SCAN": [{"change": "¹³C in place of ¹²C at C#1", "wavenumber_cm⁻¹": 974, "shift_cm⁻¹": -14.7}], "by_method_cm⁻¹": {"r²SCAN": 989, "HSE06": 1024, "PBEsol": 976, "RPBE": 942}, "methods'_range_as_%_of_their_mean": 8.3}, {"r²SCAN_wavenumber_cm⁻¹": 954, "degeneracy": 1, "lies": "in the gap between the host's phonon bands, from 861 to 1062 cm⁻¹", "shares_of_its_kinetic_energy": {"C#1": 0.35, "O#2": 0.22, "O#4": 0.1, "Si#8": 0.07, "O#5": 0.04, "O#7": 0.04, "O#3": 0.03}, "moves_for_a_longest_of_1": {"C#1": "0.54 -0.71 -0.46", "O#2": "0.05 0.65 -0.19", "O#3": "-0.08 -0.03 0.23", "O#4": "-0.14 0.31 0.31", "O#5": "0.00 -0.21 -0.23", "O#7": "-0.26 -0.05 0.15", "Si#8": "-0.05 -0.28 0.09", "Si#9": "-0.04 0.07 -0.07"}, "changes_of_bonds_with_those_moves": {"C#1–O#2": -0.11, "C#1–O#4": -0.47, "C#1–O#5": 0.75}, "direction_of_C#1's_move": "63° from the c axis", "isotopes_in_r²SCAN": [{"change": "¹³C in place of ¹²C at C#1", "wavenumber_cm⁻¹": 941, "shift_cm⁻¹": -12.5}, {"change": "¹⁸O in place of ¹⁶O at O#2", "wavenumber_cm⁻¹": 943, "shift_cm⁻¹": -10.5}], "by_method_cm⁻¹": {"r²SCAN": 954, "PBEsol": 932, "RPBE": 915}, "methods'_range_as_%_of_their_mean": 4.1}, {"r²SCAN_wavenumber_cm⁻¹": 936, "degeneracy": 1, "lies": "in the gap between the host's phonon bands, from 861 to 1062 cm⁻¹", "shares_of_its_kinetic_energy": {"C#1": 0.3, "O#3": 0.17, "O#5": 0.16, "O#7": 0.08, "Si#9": 0.06, "O#4": 0.04, "O#2": 0.03}, "moves_for_a_longest_of_1": {"C#1": "-0.40 -0.70 -0.59", "O#2": "0.06 -0.06 0.27", "O#3": "-0.06 0.62 -0.23", "O#4": "0.03 -0.25 -0.18", "O#5": "0.04 0.46 0.44", "O#7": "-0.38 -0.06 0.25", "Si#8": "0.04 0.04 -0.07", "Si#9": "0.06 -0.26 0.10"}, "changes_of_bonds_with_those_moves": {"C#1–O#2": -0.18, "C#1–O#4": -0.72, "C#1–O#5": 1.0}, "direction_of_C#1's_move": "54° from the c axis", "isotopes_in_r²SCAN": [{"change": "¹³C in place of ¹²C at C#1", "wavenumber_cm⁻¹": 922, "shift_cm⁻¹": -14.4}]}, {"r²SCAN_wavenumber_cm⁻¹": 892, "degeneracy": 1, "lies": "in the gap between the host's phonon bands, from 861 to 1062 cm⁻¹, but so near them that the longest longitudinal optical waves, which the cell lacks, may reach it", "shares_of_its_kinetic_energy": {"C#1": 0.17, "O#2": 0.15, "O#3": 0.14, "Si#9": 0.12, "O#4": 0.11, "O#5": 0.1, "Si#8": 0.1, "O#7": 0.02}, "moves_for_a_longest_of_1": {"C#1": "0.13 -0.91 0.39", "O#2": "-0.41 -0.65 0.30", "O#3": "0.30 -0.68 0.31", "O#4": "0.34 0.60 0.14", "O#5": "-0.35 0.58 0.11", "O#7": "-0.27 -0.06 0.14", "Si#8": "0.20 0.39 -0.28", "Si#9": "-0.17 0.43 -0.29"}, "changes_of_bonds_with_those_moves": {"C#1–O#2": -0.18, "C#1–O#4": -1.05, "C#1–O#5": 1.33}, "isotopes_in_r²SCAN": [{"change": "¹³C in place of ¹²C at C#1", "wavenumber_cm⁻¹": 886, "shift_cm⁻¹": -6.2}]}], "light_atoms_in_r²SCAN": [{"atom": "C#1", "neighbours_Å": {"O#2": 1.361, "O#3": 1.373, "O#4": 1.413, "O#5": 1.42}, "principal_axes": [{"axis": "-0.30 -0.47 0.83", "force_constant_eV/Å²": 45.9, "own_wavenumber_cm⁻¹": 1020, "quartiles_cm⁻¹": [890, 1070, 1210]}, {"axis": "-0.95 0.15 -0.26", "force_constant_eV/Å²": 38.3, "own_wavenumber_cm⁻¹": 932, "quartiles_cm⁻¹": [940, 990, 1020]}, {"axis": "0.00 0.87 0.49", "force_constant_eV/Å²": 34.7, "own_wavenumber_cm⁻¹": 886, "quartiles_cm⁻¹": [870, 940, 950]}]}], "bonds_by_method_Å": {"mean from C#1 to O#2, O#3 and O#4": {"r²SCAN": 1.382, "HSE06": 1.375, "PBEsol": 1.384, "RPBE": 1.395}}, "host_crystal": {"primitive_cell_Å": ["4.9192 0.0000 0.0000", "-2.4596 4.2602 0.0000", "0.0000 0.0000 5.4160"], "supercell_matrices": {"72 sites": [[-1, -2, -1], [1, 2, -1], [2, 0, -1]]}}, "run_times": ["r²SCAN relaxation, force constants and local modes, in VASP, in the small cell (73 atoms): 3,929 s on 16 vCPUs (AMD EPYC).", "HSE06 relaxation and displacements, in VASP, in the small cell (73 atoms): 3,253 s on 16 vCPUs (AMD EPYC).", "PBEsol relaxation and displacements, in VASP, in the small cell (73 atoms): 365 s on 16 vCPUs (Intel Xeon).", "RPBE relaxation and displacements, in VASP, in the small cell (73 atoms): 587 s on 16 vCPUs (AMD EPYC).", "r²SCAN single point at another spin, in VASP, in the small cell (73 atoms): 275 s on 16 vCPUs (AMD EPYC)."]}